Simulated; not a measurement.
{"title": "Diffusion of C through Ir, as an interstitial", "series": ["C in elemental metals, between the sites", "Light impurities in Ir, between the sites"], "method": "Plane-wave PAW DFT in VASP 6.6.1, in a neutral periodic cell of the ideal crystal, of fixed size, with no spin–orbit coupling. The supercells have no spin, though PBEsol tested the guest's main structures for a moment. The learned potentials PET-OMat-S 1.0 and PET-MAD-S 1.6 proposed structures and shaped the optimiser's steps, and give none of the values. r²SCAN relaxed them with quicker settings: a coarse 2×2×2 k-mesh, a smearing of 0.2 eV, a cutoff of 400 eV, and softer PAW datasets, some with fewer semicore shells. Those also gave the guest's force constants, by central differences with the host held still. Its final energies are single points at 500 eV, with the recommended or harder datasets, on a 5×5×5 mesh in the coarse mesh's density (Harris's energy), extrapolated from a smearing of 0.1 eV to none. For those each structure was given any symmetry that it had within 0.1 Å, and stretched to those datasets' lattice, which was relaxed at 800 eV. r²SCAN+rVV10, PBEsol and RPBE gave single points at those structures on the coarse mesh, stretched to each one's own lattice (for r²SCAN+rVV10 only to first order, by the pressure), and take r²SCAN's correction for the mesh and its force constants. Each relaxed its own gases and elements.", "search": "Between them the potentials found 7 forms and tried 51 paths. r²SCAN's runs on those that could matter numbered 4 for single points, 1 for relaxations and 1 for searches for saddles. Each new saddle that converged was followed down to its ends. Twenty random cases were searched again, harder and from another seed but with the same potentials. They gave no path that was over 0.02 eV (1%) lower. The guest may push out a host atom that stays near, but the crystal has no other defect. In a real film, grain boundaries are often much faster than the lattice.", "definitions": "A migration barrier is the highest saddle of the lowest path found on which the guest can travel without end in those directions, over its lowest form. Directions are on the conventional cell's three axes. The diffusivity is a lone interstitial's, from harmonic transition-state theory for each hop found, summed over the crystal's network of them. It counts only the guest's own vibrations, and leaves out the host's, tunnelling, recrossing, expansion, melting and changes of phase. The theory fails where a barrier is under a few kT, and an error of 0.1 eV is 0.75 decades at 400 °C. The activation energy and D₀ are those of the tangent to ln D against 1/kT. The permeability is the interstitials' steady flux times a film's thickness, with 1 bar of each named gas on one side and no guest on the other. It assumes a dilute solution, surfaces in equilibrium with the gases, and that no compound of the guest forms, so under a reactive gas it's only a coefficient, to be scaled down to the guest's real activity. A relaxation volume is the defect's swelling of the crystal at a fixed shape: the rise in the cell's pressure times its volume, over the bulk modulus for an even scaling of the perfect crystal. A free crystal's can differ much where the crystal is anisotropic or its atoms shift under pressure, and a small one even in sign. The strain energy is roughly what the even swelling would release, and hasn't been taken off.", "known_errors": "The main method was set against measurements of B, C, N or O in metals, few of which are the metals of chips: 17 activation energies were off by 11% on average (0.16 eV, at worst 0.59, and 8 too high), and their changes between hosts by 43%, with the right sign in 26 of the 27 large ones; 14 diffusivities were off by 1.3 decades on average (at worst 2.8, and 2 too high). That missed our marks for the diffusivities. Any other quantity here is unchecked. In tests, a still finer mesh moved barriers by up to 0.04 eV (3%) in eight cases, harder datasets at 600 eV by up to 0.01 eV (1%) in six, and a self-consistent density by as much in five. The fine mesh's own correction can be 0.2 eV (about 10%), so the path that the coarse one chose may not be quite the lowest. The cell's size wasn't tested. Relaxation volumes come from the coarse mesh, and were up to 12% off for five interstitials, and probably about 20% for copper's vacancy, though one doubtful test gave 50%. A hop that seemed to lie well under the highest had only one single point, which can miss its top.", "host": {"name": "Ir", "structure": "face-centred cubic", "space_group": "Fm-3m (225)", "r²SCAN lattice constants, Å": [3.853, 3.853, 3.853], "r²SCAN bulk modulus, under a uniform stretch with no relaxation, GPa": 378, "supercell": "108 sites, about 12 Å or more from their images"}, "traps": "In r²SCAN, a vacancy binds this guest by 1.13 eV. Such traps lower the effective diffusivity, but not the steady permeation by interstitials.", "values": {"migration barrier in all three dimensions, eV": {"static": {"r²SCAN": 1.55, "r²SCAN+rVV10": 1.58, "PBEsol": 1.69, "RPBE": 1.5}, "with zero-point energies": {"r²SCAN": 1.54, "r²SCAN+rVV10": 1.57, "PBEsol": 1.68, "RPBE": 1.49}}, "agreement": "r²SCAN, r²SCAN+rVV10, PBEsol and RPBE put the lowest static barrier from 1.50 to 1.69 eV, a spread of 12% of r²SCAN's value.", "diffusivity": {"log₁₀ D, with D in m²/s": {"100 °C": {"r²SCAN": -27.2, "r²SCAN+rVV10": -27.6, "PBEsol": -29.1, "RPBE": -26.5}, "400 °C": {"r²SCAN": -17.8, "r²SCAN+rVV10": -18.0, "PBEsol": -18.9, "RPBE": -17.4}, "800 °C": {"r²SCAN": -13.5, "r²SCAN+rVV10": -13.6, "PBEsol": -14.1, "RPBE": -13.2}}, "activation energy at 400 °C, eV": {"r²SCAN": 1.55, "r²SCAN+rVV10": 1.59, "PBEsol": 1.7, "RPBE": 1.51}, "log₁₀ D₀ at 400 °C, with D₀ in m²/s": {"r²SCAN": -6.2, "r²SCAN+rVV10": -6.2, "PBEsol": -6.2, "RPBE": -6.2}}, "log₁₀ of the permeability, in atoms m⁻¹ s⁻¹": {"under CH₄ and H₂": {"100 °C": {"r²SCAN": -43.3, "r²SCAN+rVV10": -42.7, "PBEsol": -44.2, "RPBE": -40.2}, "400 °C": {"r²SCAN": -11.6, "r²SCAN+rVV10": -11.3, "PBEsol": -12.1, "RPBE": -9.9}, "800 °C": {"r²SCAN": 3.4, "r²SCAN+rVV10": 3.6, "PBEsol": 3.0, "RPBE": 4.4}}}}, "the lowest form, in r²SCAN": {"form": "The guest lies 1.93 Å from the nearest site, which is one of Ir.", "guest's nearest atoms' distances, Å": {"Ir": [2.03, 2.03, 2.03, 2.03, 2.03, 2.03]}, "guest's Bader charge, e": -0.61, "guest's Bader volume, Å³": 6.2, "quanta of the guest's vibrations, meV": [74, 74, 74], "relaxation volume, Å³": 8.9, "strain energy of the fixed cell, eV": 0.06, "atoms around the guest (x y z from it, Å)": "Ir 0.00 0.00 -2.03; Ir 0.00 0.00 2.03; Ir -2.03 0.00 0.00; Ir 2.03 0.00 0.00; Ir 0.00 -2.03 0.00; Ir 0.00 2.03 0.00; Ir -1.95 -1.95 -1.95; Ir -1.95 1.95 -1.95; Ir 1.95 -1.95 -1.95; Ir 1.95 1.95 -1.95; Ir -1.95 -1.95 1.95; Ir -1.95 1.95 1.95; Ir 1.95 -1.95 1.95; Ir 1.95 1.95 1.95"}, "the highest saddle for travel in all three dimensions, in r²SCAN": {"on a hop in which": "the guest moves 1.66 Å", "form": "The guest lies 1.59 Å from the nearest site, which is one of Ir.", "guest's nearest atoms' distances, Å": {"Ir": [1.86, 1.86, 1.86]}, "guest's Bader charge, e": -0.46, "guest's Bader volume, Å³": 6.5, "quanta of the guest's vibrations across the path, meV": [107, 107], "relaxation volume, Å³": 11.5, "strain energy of the fixed cell, eV": 0.1, "atoms around the guest (x y z from it, Å)": "Ir 1.64 0.61 0.61; Ir -0.61 -1.64 0.61; Ir -0.61 0.61 -1.64; Ir 1.41 -1.41 -1.41; Ir -0.51 0.51 2.47; Ir -0.51 2.47 0.51; Ir -2.47 0.51 0.51; Ir 1.43 -1.43 2.46; Ir 1.43 2.46 -1.43; Ir -2.46 -1.43 -1.43"}, "path": {"about": "These hops can be repeated without end, with any steps between forms that differ by under 0.35 Å, which are taken to have no barrier and aren't listed. Energies here are r²SCAN's with the quicker settings, which can be 0.1 eV or more off, over form A, which is the lowest. A form with no energy wasn't fully relaxed in DFT, and its shape may be a learned potential's.", "forms": {"A": {"energy, eV": 0.0, "form": "The guest lies 1.93 Å from the nearest site, which is one of Ir.", "guest's nearest atoms' distances, Å": {"Ir": [2.03, 2.03, 2.03, 2.03, 2.03, 2.03]}}, "B": {"energy, eV": null, "form": "The guest lies 1.67 Å from the nearest site, which is one of Ir.", "guest's nearest atoms' distances, Å": {"Ir": [1.9, 1.9, 1.9, 1.9]}}}, "hops": [{"from": "A", "to": "B", "in which": "the guest moves 1.66 Å", "top, eV": 1.67}, {"from": "B", "to": "A", "in which": "the guest moves 1.66 Å", "top, eV": 1.67}]}, "run_times": ["a perfect crystal, relaxed in r²SCAN in VASP, 4 runs (1 to 2 atoms): 59 to 123 s each on 32 vCPUs (AMD EPYC, Intel Xeon).", "a perfect crystal, relaxed in PBEsol in VASP, 3 runs (1 to 2 atoms): 42 to 49 s each on 32 vCPUs (AMD EPYC).", "a perfect crystal, relaxed in RPBE in VASP, 3 runs (1 to 2 atoms): 35 to 57 s each on 32 vCPUs (AMD EPYC, Intel Xeon).", "a perfect crystal, relaxed in r²SCAN+rVV10 in VASP, 3 runs (1 to 2 atoms): 68 to 92 s each on 32 vCPUs (AMD EPYC).", "a reference gas, relaxed in r²SCAN in VASP, with its vibrations, 2 runs (2 to 5 atoms): 197 to 443 s each on 16 vCPUs (AMD EPYC).", "a reference gas, relaxed in PBEsol in VASP, with its vibrations, 2 runs (2 to 5 atoms): 195 to 223 s each on 16 vCPUs (AMD EPYC).", "a reference gas, relaxed in RPBE in VASP, with its vibrations, 2 runs (2 to 5 atoms): 90 to 269 s each on 16 vCPUs (AMD EPYC, Intel Xeon).", "a reference gas, relaxed in r²SCAN+rVV10 in VASP, with its vibrations, 2 runs (2 to 5 atoms): 550 to 2,214 s each on 16 vCPUs (AMD EPYC).", "single points in r²SCAN and r²SCAN+rVV10 in VASP, with Bader charges by critic2, and r²SCAN's levels on the fine mesh, 3 runs (108 to 109 atoms): 2,092 to 3,486 s each on 32 vCPUs (AMD EPYC, Intel Xeon).", "a PBEsol single point in VASP, on the coarse mesh, 3 runs (108 to 109 atoms): 671 to 900 s each on 16 vCPUs (AMD EPYC, Intel Xeon).", "a RPBE single point in VASP, on the coarse mesh, 3 runs (108 to 109 atoms): 910 to 1,021 s each on 16 vCPUs (AMD EPYC, Intel Xeon).", "a search for forms and paths with the learned potential PET-OMat-S 1.0, which only proposes structures (109 atoms): 593 s on 8 vCPUs (AMD EPYC).", "a search for forms and paths with the learned potential PET-MAD-S 1.6, which only proposes structures (109 atoms): 1,269 s on 8 vCPUs (AMD EPYC).", "the choice of the next runs, with any further paths from the learned potential PET-OMat-S 1.0, 3 runs: 2 s each on 4 vCPUs (AMD EPYC).", "a r²SCAN single point in VASP, to screen a proposed structure, 4 runs (109 atoms): 833 to 885 s each on 16 vCPUs (AMD EPYC).", "a r²SCAN relaxation in VASP, with the guest's force constants (109 atoms): 3,397 s on 32 vCPUs (AMD EPYC).", "a r²SCAN search for a saddle in VASP, with the guest's force constants and a descent to its ends (109 atoms): 5,287 s on 32 vCPUs (Intel Xeon).", "PBEsol single points in VASP, with and without spin, 2 runs (109 atoms): 2,116 to 2,805 s each on 16 vCPUs (AMD EPYC)."]}